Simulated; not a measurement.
{"property": "how strain changes a point defect's energies", "host": "silicon", "formula": "Si", "defect": "Ga on a site of Si paired with an interstitial Cu", "symbol": "Ga_Si–Cu_i", "method": "Plane-wave PAW DFT, in a supercell of 256 sites with one k-point away from Γ, Gaussian smearing of 0.01 eV and no symmetry, at 0 K and without vibrations, dispersion or spin–orbit coupling. Each charge starts from its own lowest site, structure and spin, which a search of many sites, rebonded shapes and random moves had found in r²SCAN and HSE06, without strain and with an older build. HSE06 relaxed the atoms to 0.005 eV/Å without strain, and to 0.01 at each strain of the series. DD-r²SCAN and r²SCAN each moved the atoms again, without strain. Each method has its own lattice and elastic constants, and its cutoff's middle is 390 eV in HSE06, 450 eV in DD-r²SCAN and 450 eV in r²SCAN. DD-r²SCAN is a dielectric-dependent global hybrid on r²SCAN, whose 8.5% of exact exchange is the inverse of r²SCAN's optical permittivity. G₀W₀ gives only the slope of the host's gap, on r²SCAN's orbitals and lattice and among 6×6×6 k-points, and warned that its gap or screening isn't converged. Each relaxed cell was searched for lower electronic states. A strained one starts from the unstrained structure and magnetic order, so another form may come lower under strain. Dipoles come from the stress less the perfect supercell's, averaged over the defect's own symmetry.", "known_error": "Against measurements, and as a share of their mean size, HSE06 missed the volumes of 12 dopants in Si, Ge, GaAs and diamond by 20% on average, the pressure shifts of 16 levels in Si, Ge, GaAs and InP by 19%, and the traceless dipoles of 6 defects in Si and diamond by 26%, with every clear sign right. Most of those levels' shifts are largely the band's own. No other host was checked, and so no oxide or nitride.", "definitions": "Strain and stress are positive in tension. The conventional cell's a lies along x and its b in the plane of x and y, and tensors are listed as xx, yy, zz, yz, xz and xy. The elastic dipole is minus the formation energy's slope in the strain, with the atoms' chemical potentials fixed. The relaxation volume is that energy's slope in the pressure, where 1 Å³ is 6.24 meV/GPa. It's the crystal's change of volume at a fixed number of sites. An atom's listed neighbours are only its nearest, and may leave out bonds that are over about a tenth longer. Under biaxial strain the crystal is a film on the named plane with a free face, and under uniaxial stress a bar along the named direction with free sides, both by linear elasticity. Slopes are for the printed orientation under each equivalent plane or direction. The series takes at each sign the one that lowers the energy most, as if the defect could turn.", "notes": [], "host_crystal": {"space_group": "Fd-3m", "a_b_c_Å": {"HSE06": [5.439, 5.439, 5.439], "DD-r²SCAN": [5.438, 5.438, 5.438], "r²SCAN": [5.444, 5.444, 5.444]}, "volume_per_atom_Å3": {"HSE06": 20.11, "DD-r²SCAN": 20.1, "r²SCAN": 20.17}, "bulk_modulus_GPa": {"HSE06": 98, "DD-r²SCAN": 99, "r²SCAN": 97}, "elastic_constants_in_HSE06_GPa": {"C11": 169, "C12": 63, "C44": 81}, "band_gap_eV": {"HSE06": 1.14, "DD-r²SCAN": 1.13, "r²SCAN": 0.77}, "gap_under_pressure_meV_per_GPa": {"HSE06": -17.8, "DD-r²SCAN": -17.0, "r²SCAN": -17.7, "G₀W₀": -15.4}}, "states": [{"charge": 0, "net_spin_μB": 0, "structure_in_HSE06": {"point_group_within_0.04_Å": "3m", "in_words": "One Cu lies between the sites, with 1 Ga at 2.39 Å, 3 Si at 2.48 Å and 6 Si at 2.68 to 2.81 Å. One Ga has 4 Si at 2.33 to 2.45 Å and 1 Cu at 2.39 Å, and lies 0.16 Å from a site of Si, which in the perfect crystal has 4 neighbours at a mean 2.35 Å.", "nearest_atoms_Å": ["Cu -0.69 -0.69 -0.69", "Ga 0.69 0.69 0.69", "Si 2.04 2.04 2.04", "Si 1.99 -0.78 -0.78", "Si -0.78 -0.78 1.99", "Si -0.78 1.99 -0.78", "Si 0.65 -2.17 -2.17", "Si -2.17 -2.17 0.65", "Si -2.17 0.65 -2.17", "Si -0.76 -3.49 -0.76", "Si -0.76 -0.76 -3.49", "Si -3.49 -0.76 -0.76"]}, "Bader_charges_and_volumes_in_HSE06": "Cu +0.19 e and 12.5 Å³; Ga +0.20 e and 17.7 Å³", "elastic_dipole_eV": {"HSE06": [5.4, 5.4, 5.4, 0.4, 0.4, 0.4], "DD-r²SCAN": [4.7, 4.7, 4.7, 0.3, 0.3, 0.3], "r²SCAN": [4.5, 4.5, 4.5, 0.3, 0.3, 0.3]}, "relaxation_volume_Å3": {"HSE06": 8.8, "DD-r²SCAN": 7.6, "r²SCAN": 7.4}, "slopes_of_the_formation_energy": {"meV_per_%_of_biaxial_strain": {"(0 0 1), (0 1 0), (1 0 0)": {"HSE06": -68, "DD-r²SCAN": -60, "r²SCAN": -57}}, "meV_per_%_of_strain_under_uniaxial_stress": {"[1 1 0], [0 1 1], [1 0 1]": {"HSE06": -36, "DD-r²SCAN": -32, "r²SCAN": -30}, "[1 -1 0], [1 0 -1], [0 1 -1]": {"HSE06": -28, "DD-r²SCAN": -24, "r²SCAN": -23}}}}], "agreement_of_the_methods": "Each of the defect's volumes and slopes has 3 methods. Of the 4 that aren't close to zero, they agree on every sign, and their range is a median 15% of the largest size.", "series_in_HSE06": {"hydrostatic_pressure": {"volume_change_%": [-1.5, 0.0, 1.5], "pressure_GPa": [1.52, 0.0, -1.42], "band_gap_eV": [1.109, 1.136, 1.162], "charge_0": {"change_in_formation_energy_meV": [82, 0, -79], "mean_distance_from_Cu_to_its_1_nearest_Ga_Å": [2.384, 2.39, 2.396], "mean_distance_from_Ga_to_its_4_nearest_Si_Å": [2.41, 2.422, 2.434]}}, "biaxial_strain_on_(0 0 1)_unless_another_is_named": {"strain_%": [-2.0, -1.0, 0.0, 1.0, 2.0], "stress_GPa": [-3.92, -1.9, 0.0, 1.8, 3.49], "volume_change_per_unit_strain": 1.26, "band_gap_eV": [0.89, 1.015, 1.136, 0.965, 0.799], "charge_0": {"change_in_formation_energy_meV": [132, 67, 0, -68, -139], "mean_distance_from_Cu_to_its_1_nearest_Ga_Å": [2.382, 2.385, 2.39, 2.392, 2.394], "mean_distance_from_Ga_to_its_4_nearest_Si_Å": [2.403, 2.412, 2.422, 2.433, 2.444]}}, "uniaxial_stress_along_[1 1 0]_unless_another_is_named": {"strain_%": [-1.0, 0.0, 1.0], "stress_GPa": [-1.76, 0.0, 1.7], "volume_change_per_unit_strain": 0.59, "band_gap_eV": [1.027, 1.136, 1.048], "charge_0": {"direction": ["[1 -1 0]", null, "[1 1 0]"], "change_in_formation_energy_meV": [27, 0, -36], "mean_distance_from_Cu_to_its_1_nearest_Ga_Å": [2.385, 2.39, 2.388], "mean_distance_from_Ga_to_its_4_nearest_Si_Å": [2.419, 2.422, 2.428]}}}, "run_times": ["HSE06 relaxation and search for lower states of the perfect supercell, in the DFT code (256 atoms): 30 s on one H200.", "HSE06 relaxation and search for lower states, in the DFT code (257 atoms): 2,821 s on 16 vCPUs (Intel Xeon).", "HSE06 relaxations and searches for lower states under strain of the perfect supercell, in the DFT code, 2 runs (256 atoms): 59 to 105 s each on one H100.", "HSE06 relaxations and searches for lower states under strain of the perfect supercell, in the DFT code, 2 runs (256 atoms): 61 to 65 s each on one H200.", "HSE06 relaxations and searches for lower states under strain, in the DFT code (257 atoms): 17,070 s on 16 vCPUs (Intel Xeon 6975P-C).", "DD-r²SCAN relaxation and search for lower states of the perfect supercell, in the DFT code (256 atoms): 47 s on one H200.", "DD-r²SCAN relaxation and search for lower states, in the DFT code (257 atoms): 56 s on one H100.", "r²SCAN relaxation and search for lower states of the perfect supercell, in the DFT code (256 atoms): 158 s on 16 vCPUs (AMD EPYC).", "r²SCAN relaxation and search for lower states, in the DFT code (257 atoms): 389 s on 16 vCPUs (Intel Xeon)."]}